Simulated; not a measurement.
{"formula": "Sc4NbGa3", "space_group": "I4/mcm", "property": "orbital make-up of the electronic states", "method": {"name": "r²SCAN, with Löwdin's projections of the states", "program": "our DFT code", "known_error": "In our tests on 61 crystals, our DFT code and VASP agreed within 0.05 eV on a centre and 1 point on a share nine times in ten, but another choice of orbitals often changes a share by 10 to 60% of itself, and typically moves a centre by 0.1 eV, or by 0.3 for an early metal's d and 0.7 for a metal's p."}, "notes": ["Our DFT code projects the states on free atoms' orbitals, made orthogonal by Löwdin's method, and our own script averages over energy, so counts and shares are approximate.", "A shell's centre is the mean energy of the middle 80% of its filled states, over all its element's atoms, and its marks are the means around their 10% and 90% points. Its count includes its share of the bonds, so a formally empty shell has one too.", "Energies are from the Fermi level, and states are counted down to −17 eV. A shell may have gaps between its marks, so its centre is a mean and needn't be a level. Weight in a distant band can pull a mark far out, and the centre too.", "Densities of states are of both spins, and are converged to about 5%, except beside narrow peaks and in dips. Those at the Fermi level are averaged over about 0.1 eV, so beside a steep edge they take in its tail.", "The rest of the states lies in shells that aren't named, such as most elements' outer s, or in no orbital, as between the atoms. Most metals' empty p shells aren't projected on, so their neighbours' counts and shares take in part of that weight.", "The d shell of Sc is wide enough to take in part of the neighbours' states, so its weight in the filled states and at the Fermi level can be too high."], "caution": "The crystal's structure or ground state is in some doubt; see the notes after the results.", "structure": {"cell": {"a": 10.851, "c": 5.242}, "sites": [["Sc", "16k", 0.0815, 0.2208, 0], ["Nb", "4b", 0, 0.5, 0.25], ["Ga", "4a", 0, 0, 0.25], ["Ga", "8h", 0.1591, 0.6591, 0]], "relaxed_in": "r²SCAN", "starting_structure": "a guess, made by putting other elements into another crystal's structure, and relaxing or resizing it with learned potentials"}, "values": {"filled_shells": {"Sc 3d": {"electrons_per_atom": 1.8, "centre_eV": -1.38, "lower_mark_eV": -4.7, "upper_mark_eV": -0.2}, "Nb 4d": {"electrons_per_atom": 4.3, "centre_eV": -1.82, "lower_mark_eV": -4.1, "upper_mark_eV": -0.4}, "Ga 4s": {"electrons_per_atom": 1.2, "centre_eV": -6.47, "lower_mark_eV": -8.0, "upper_mark_eV": -3.3}, "Ga 4p": {"electrons_per_atom": 2.7, "centre_eV": -2.0, "lower_mark_eV": -4.5, "upper_mark_eV": -0.6}}, "states_at_the_fermi_level_per_eV_per_atom": 0.4, "mean_states_per_eV_per_atom_in_ranges_from_the_fermi_level": {"−1.5 to 0 eV": 0.84, "−0.3 to 0 eV": 0.71, "0 to 0.3 eV": 0.75, "0 to 1.5 eV": 0.85}, "shares_at_the_fermi_level_percent": {"Sc 3d": 58, "Nb 4d": 22, "Ga 4p": 13, "Ga 4s": 1, "the rest": 6}, "states_at_the_fermi_level_per_eV_per_atom_of_its_element": {"Sc 3d": 0.47, "Nb 4d": 0.7, "Ga 4s": 0.014, "Ga 4p": 0.14}}, "ground_state": {"method": "r²SCAN", "program": "our DFT code", "energy_above_hull_meV_per_atom": 0, "magnetic_order": "antiferromagnetic"}, "notes_on_the_results": {"notes": ["Within 1.5 eV of the Fermi level the density of states, per eV and atom and averaged over about 0.1 eV, is highest (1.13) at +0.30 eV. Within 1.5 eV of the Fermi level it is lowest (0.40) at the Fermi level.", "The remaining notes are on the crystal's structure and ground state.", "Only some starts reach its moments, and DFT often gives such a metal moments that the real one lacks, so this one's may not be real."]}, "run_times": {"this_property": ["Our DFT code, r²SCAN single point with density of states (32 atoms, 112 k-points, 468-point k-mesh for the density of states, spin-polarised): 2.4 min on 16 vCPUs (AMD EPYC)."]}}